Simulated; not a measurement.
{"property": "nucleation of a metal on a surface: a small cluster, flat against heaped", "metal": "Cu", "atoms": 6, "substrate": "α-cristobalite SiO₂(101) with 2.4 OSiMe₃ and 2.4 OH per nm²", "series": ["Cu clusters on α-cristobalite SiO₂(101) with 2.4 OSiMe₃ and 2.4 OH per nm², by the number of atoms", "Clusters of 6 atoms on α-cristobalite SiO₂(101) with 2.4 OSiMe₃ and 2.4 OH per nm², by the metal", "Clusters of 6 Cu atoms, by the substrate"], "slab": "The slab was cut from the bulk crystal, with two sheets of tetrahedra. Its lowest layers are held at the bulk's places, and their cut bonds are capped with H. Its top was annealed with the learned potential PET-MAD-S 1.6, and r²SCAN+rVV10 then chose among several forms. SiMe₃ took the place of H in half of the silanols. Its cell has 160 atoms. The groups are crowded, and this is one of several ways to place them.", "method": "Plane-wave PAW DFT, with a dipole correction, a 2×2 k-mesh and 0.03 eV of Gaussian smearing, from which the energies are extrapolated to none. r²SCAN+rVV10 (cutoff 570 eV) chose the structures. PBEsol (510 eV) and rev-vdW-DF2 (510 eV) relaxed those again wherever they give a value, with no wider search. All are on r²SCAN+rVV10's lattice. HSE06+D3(BJ) (510 eV) gives single points on r²SCAN+rVV10's structures. In the DFT code each final energy had a search for lower electronic states with collinear spins, which doesn't try every magnetic order. There is no spin–orbit, zero-point or thermal term, and no vibrations were calculated. The free atom is in each method's lowest state, which needn't be the real atom's.", "search": "The learned potentials PET-MAD-S v1.6.0 and PET-OMat-S v1.0.0 (with D3) and a third one relaxed 594 random, grown and altered starts, some of them as deep as the lone adatom, and any that split or came within 4.3 Å of its periodic image was dropped. r²SCAN+rVV10 at 450 eV on a 1×1 k-mesh shifted off Γ began to relax 25 of their low structures, and went on with 7, of which 2 had the full settings. A potential also chose some of the relaxations' steps, but every structure here ends on DFT's own forces (at most 0.06 eV/Å, or 0.08 in the other relaxed methods).", "definitions": "A cluster is heaped if an atom sits on top of others, or stands over 1.2 Å above one and clearly further from the slab, so an upright one counts. Any other is called flat, and can be tilted, puckered or even three-dimensional. Either may be a saddle. One under which a bond of the slab has parted counts apart, as reacted. Reactions, alloying and defects weren't searched for. But for their difference, the energies are of the lower of flat and heaped, and a positive binding is a gain.", "known_errors": "This method missed our own marks against measurements. In r²SCAN+rVV10, dimers' binding on metals had a median error of 47% (0.09 eV; always guessing the measured median gives 34%), too strong in 6 of 14, with the right sign in 10 of 11 changes over 0.1 eV. Lone atoms' binding, nearly all on metals, had a median error of 26% (0.53 eV; always guessing the measured median gives 15%), too strong in 21 of 26, with the right sign in 48 of 62 changes over 0.1 eV. Whether the flat cluster of six is the lower gave the observed wetting in 50 of 59 pairs, and wrongly said 'wets' in 9 and 'does not wet' in 0, while guessing that metals alone are wetted gets 50. No nitride, silica or passivated face was among these. A search of twice the effort from another seed, on 25 random pairs of this sort, ended over 0.1 eV lower for 8 of 129 structures and as much higher for 1 (by at most 1.2 eV, or 11% of that one's binding against free atoms). It found 6 forms that the first hadn't, and missed 3. With a denser mesh (and a metal one layer thicker) or a wider sheet, the binding per atom of 12 clusters of four against free atoms moved by at most 0.09 eV (2%). Heaped less flat moved by at most 0.11 eV (10% of its mean size), but for one case whose new search missed the lowest heap, by 2.0 eV.", "doubts": ["Some of these results are doubtful; see the notes after them."], "energies_eV": {"binding per atom, against lone adatoms": {"r²SCAN+rVV10": 1.7, "PBEsol": 1.84, "rev-vdW-DF2": 1.62, "HSE06+D3(BJ)": 1.51}, "binding of the last atom, against a lone adatom": {"r²SCAN+rVV10": 2.51, "PBEsol": 2.59, "rev-vdW-DF2": 2.45}, "energy per atom over the bulk metal": {"r²SCAN+rVV10": 1.72, "PBEsol": 1.67, "rev-vdW-DF2": 1.51}, "binding per atom, against free atoms": {"r²SCAN+rVV10": 2.42, "PBEsol": 2.41, "rev-vdW-DF2": 2.09, "HSE06+D3(BJ)": 1.98}, "binding against two clusters, of 4 and 2 atoms": {"r²SCAN+rVV10": 1.75, "PBEsol": 1.69, "rev-vdW-DF2": 1.6, "HSE06+D3(BJ)": 1.56}, "binding against two clusters, of 3 and 3 atoms": {"r²SCAN+rVV10": 2.84, "PBEsol": 3.1, "rev-vdW-DF2": 2.75}}, "agreement_on_the_sign": {"binding per atom, against lone adatoms": "all 4 methods agree"}, "forms_not_found": {"flat": "Of the flat structures that r²SCAN+rVV10 followed, 8 became heaped."}, "structures_in_r²SCAN+rVV10": {"surface_cell_ang": [[12.86, 0.0], [-2.05, 12.69]], "heaped": {"shape": "three-dimensional", "raised_atoms": 3, "distances_between_neighbours_ang": [2.27, 2.33, 2.36, 2.37, 2.38, 2.4, 2.4, 2.4, 2.41, 2.41, 2.41, 2.49], "each_atom's_nearest_in_the_slab_ang": ["H 2.78", "O 2.14", "H 2.94", "H 1.87, H 2.10, C 2.32", "H 2.55, H 2.64, H 2.90", "H 1.91, H 1.91, C 2.27"], "heights_over_the_clean_slab's_highest_atom_but_H_ang": [0.21, -2.04, 1.25, -1.2, -0.26, -0.41], "largest_move_of_a_slab_atom_but_H_ang": 0.58, "bader_charge_e": 0.14, "atoms'_Hirshfeld_moments_muB": [0.0, 0.0, 0.0, 0.0, 0.0, 0.0], "moment_of_the_cell_muB": 0.0, "highest_filled_and_lowest_empty_level_on_the_mesh_from_the_vacuum_eV": [-3.92, -2.24], "binding_within_the_cluster_lifted_off_and_frozen_eV": 12.29, "binding_of_that_frozen_cluster_to_the_slab_eV": 2.22, "distance_to_its_periodic_image_ang": 9.5, "atoms_from_its_middle_ang": ["Cu -1.55 0.51 0.62", "Cu -1.03 1.18 -1.63", "Cu 0.15 -0.69 1.66", "Cu -0.23 -0.93 -0.80", "Cu 1.95 -1.04 0.15", "Cu 0.72 0.97 0.00"], "nearest_slab_atoms_ang": ["H -0.79 -2.65 -0.32", "H 2.28 2.02 -0.33", "H 1.09 2.58 0.97", "H 0.02 -2.63 -1.98", "O -1.96 2.73 -2.79", "C 1.93 2.87 0.29", "C -0.71 -3.14 -1.32", "H 1.46 -0.05 -2.25", "H 3.91 0.57 0.24", "H -0.94 3.55 -0.52", "H -2.97 -1.89 0.49", "H -2.31 3.55 -2.42", "H -1.68 -3.13 -1.80", "O -1.15 1.05 -4.46", "H 1.59 -3.88 0.61", "H 2.77 3.09 0.96", "Si -2.00 2.40 -4.41", "H 2.31 -4.15 -0.98", "O 1.97 0.13 -3.07"]}}, "states_in_HSE06+D3(BJ)": {"heaped": {"moment_of_the_cell_muB": 0.0, "highest_filled_and_lowest_empty_level_on_the_mesh_from_the_vacuum_eV": [-3.99, -1.83]}, "clean slab": {"band_edges_from_the_vacuum_on_a_2x2_mesh_through_Gamma_eV": [-7.51, -0.78]}}, "lone_adatom": {"binding_against_the_free_atom_eV": {"r²SCAN+rVV10": 0.72, "PBEsol": 0.57, "rev-vdW-DF2": 0.46, "HSE06+D3(BJ)": 0.47}, "in_r²SCAN+rVV10": {"each_atom's_nearest_in_the_slab_ang": ["O 2.06, H 2.36"], "heights_over_the_clean_slab's_highest_atom_but_H_ang": [-2.12], "largest_move_of_a_slab_atom_but_H_ang": 0.41, "bader_charge_e": 0.11, "atoms'_Hirshfeld_moments_muB": [0.6], "moment_of_the_cell_muB": 1.0, "highest_filled_and_lowest_empty_level_on_the_mesh_from_the_vacuum_eV": [-3.82, -2.35]}}, "free_atom's_unpaired_electrons": {"r²SCAN+rVV10": 1.0, "PBEsol": 1.0, "rev-vdW-DF2": 1.0, "HSE06+D3(BJ)": 1.0}, "bulk_metal_cohesive_energy_eV": {"r²SCAN+rVV10": 4.14, "PBEsol": 4.08, "rev-vdW-DF2": 3.6}, "clean_slab_in_r²SCAN+rVV10": {"band_edges_from_the_vacuum_on_a_2x2_mesh_through_Gamma_eV": [-6.86, -0.93]}, "other_runs": "Those of the lone adatom, the clean slab and the other references are in this pair's record of two atoms, and each smaller cluster's in its own.", "notes_on_the_results": {"doubts": ["The lone adatom lies 2.1 Å below the slab's highest atom but H, and so in the surface or a hollow of it.", "Under the flat cluster of 5, a slab atom over 4.5 Å away moved by 2.2 Å, so its energy may include a change of the surface itself.", "An atom of the flat cluster of 5 lies 2.3 Å below the slab's highest atom but H, and so in the surface or a hollow of it.", "Under the heaped cluster of 5, a slab atom over 4.5 Å away moved by 0.9 Å, so its energy may include a change of the surface itself.", "An atom of the heaped cluster of 5 lies 1.8 Å below the slab's highest atom but H, and so in the surface or a hollow of it.", "Under the heaped cluster, a slab atom over 4.5 Å away moved by 0.6 Å, so its energy may include a change of the surface itself.", "An atom of the heaped cluster lies 2.0 Å below the slab's highest atom but H, and so in the surface or a hollow of it.", "In r²SCAN+rVV10 the lone adatom has sunk into the surface, while 4 of the 6 atoms of the cluster that the energies use lie over 1.5 Å higher. So its bindings against lone adatoms include the cost of bringing those up, and don't say how atoms bind when they meet on top of the surface.", "With 3 and 4 Cu a reacted structure lies lower in r²SCAN+rVV10, so the intact ones that the energies use are only metastable."]}, "run_times": ["relaxations with a learned potential, and not DFT, 4 runs (166 atoms): 2 to 31 s each on one shared H100.", "search for a cluster's structures on the learned potential PET-MAD-S v1.6.0 (166 atoms): 1,468 s on 8 vCPUs (Intel Xeon).", "search for a cluster's structures on the learned potential PET-OMat-S v1.0.0 (166 atoms): 1,134 s on 8 vCPUs (Intel Xeon).", "r²SCAN+rVV10 points of a first look at a cluster (first steps chosen on PET-MAD-S v1.6.0, corrected to them), in the DFT code, 10 runs (166 atoms): 159 to 799 s each on 8 vCPUs (AMD EPYC, AMD EPYC 9755, Intel Xeon).", "r²SCAN+rVV10 points of a first look at a cluster (first steps chosen on PET-OMat-S v1.0.0, corrected to them), in the DFT code, 9 runs (166 atoms): 155 to 385 s each on 8 vCPUs (AMD EPYC, AMD EPYC 9755, Intel Xeon).", "r²SCAN+rVV10 points of a first look at a cluster, in the DFT code, 6 runs (166 atoms): 166 to 330 s each on 8 vCPUs (AMD EPYC, AMD EPYC 9755, Intel Xeon).", "r²SCAN+rVV10 points that relax a cluster (first steps chosen on PET-OMat-S v1.0.0, corrected to them), in the DFT code, 2 runs (166 atoms): 576 to 663 s each on 8 vCPUs (AMD EPYC 9755, Intel Xeon).", "r²SCAN+rVV10 points that relax a cluster (first steps chosen on PET-MAD-S v1.6.0, corrected to them), in the DFT code (166 atoms): 451 s on 8 vCPUs (AMD EPYC).", "r²SCAN+rVV10 points that relax a cluster, in the DFT code, 4 runs (166 atoms): 97 to 148 s each on 8 vCPUs (AMD EPYC).", "r²SCAN+rVV10 points that relax a cluster, with the search for lower states, in the DFT code, 2 runs (166 atoms): 863 to 1,695 s each on 16 vCPUs (AMD EPYC 9755, Intel Xeon).", "search for a cluster's structures at the lone adatom's depth, on the learned potential PET-MAD-S v1.6.0 (166 atoms): 673 s on 16 vCPUs (Intel Xeon).", "search for a cluster's structures at the lone adatom's depth, on the learned potential PET-OMat-S v1.0.0 (166 atoms): 713 s on 16 vCPUs (AMD EPYC).", "PBEsol points that relax a cluster, with the search for lower states, in the DFT code (166 atoms): 266 s on 16 vCPUs (AMD EPYC).", "rev-vdW-DF2 points that relax a cluster, with the search for lower states, in the DFT code (166 atoms): 449 s on 16 vCPUs (Intel Xeon).", "HSE06+D3(BJ) single point of a cluster on its slab, with the search for lower states, in the DFT code (166 atoms): 3,119 s on 32 vCPUs (AMD EPYC 9755).", "r²SCAN+rVV10 single points of a cluster lifted off its slab, with the search for lower states, in the DFT code (6 atoms): 552 s on 8 vCPUs (Intel Xeon)."]}